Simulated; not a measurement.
{"formula": "Sc2Ru3Sn5", "space_group": "I-43m", "property": "Bader charges", "method": {"name": "r²SCAN, with Bader's analysis of the density", "program": "our DFT code", "known_error": "In our tests on over 100 crystals, our DFT code's and VASP's mean charges of an element differed by 0.01 e in the median, and by about 0.3 e at most, in perchlorates, where our DFT code's match a calculation with all the electrons."}, "notes": ["Sites are numbered by element in the order of the structure's list, and are given only where an element's atoms differ by 0.05 e or more.", "A Bader charge is not an oxidation state: in a salt it's usually smaller, and in an alloy it also counts how the atoms share the space.", "Our own script averages the atoms' charges, and gives any maximum of the density on a bond between two like atoms of a non-metal or metalloid to those atoms.", "Electrons between the atoms, as in an electride, count as an atom's unless the density has a maximum there.", "The values leave out spin–orbit coupling."], "structure": {"cell": {"a": 9.323}, "sites": [["Sc", "8c", 0.1877, 0.1877, 0.1877], ["Ru", "12e", 0.3448, 0, 0], ["Sn", "8c", 0.3738, 0.3738, 0.3738], ["Sn", "12d", 0.25, 0.5, 0]], "relaxed_in": "r²SCAN", "starting_structure": "a guess, made by putting other elements into another crystal's structure, and relaxing or resizing it with learned potentials"}, "values": {"mean_charges_e": {"Sc": 1.54, "Ru": -1.11, "Sn": 0.05}, "charges_of_unlike_sites_e": {"Sn1": -0.07, "Sn2": 0.13}, "mean_basin_volumes_Å3": {"Sc": 12.2, "Ru": 21.1, "Sn": 23.0}}, "ground_state": {"method": "r²SCAN", "program": "our DFT code", "energy_above_hull_meV_per_atom": 36, "magnetic_order": "none"}, "run_times": {"this_property": ["Our DFT code, r²SCAN single point with Bader charges (20 atoms, 6×6×6 k-mesh): 61 s on 4 vCPUs (AMD EPYC)."]}}